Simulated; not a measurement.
{"material": "amorphous Si₈₃Y₁₂La₅ oxynitride with 28% N", "family": "silicate, aluminate and oxynitride glasses", "design": {"Al": 0, "Mg": 0, "Sr": 0, "La": 5, "Y": 12, "Sc": 0, "Ta": 0, "Ti": 0, "nitrogen": 28}, "nominal_atomic_percent": {"Si": 30.97, "Y": 4.48, "La": 1.87, "O": 45.13, "N": 17.55}, "method": "One small cell of this glass, which a learned potential quenched from the melt. r²SCAN in the DFT code relaxed the atoms without spin, in a cell whose volume the potential had set, and HSE06 was run on the result. A gap lies between a cell's highest filled and lowest empty levels at Γ, so tail and defect states count. The formation energy is from the elements' crystals and O₂ and N₂ molecules, with no correction. The quench is many orders of magnitude faster than any real melt's, and the glass has no hydrogen or pores, so a deposited film may be denser or lighter. This composition may crystallise, unmix or lose nitrogen when it is really melted.", "check_against_measurements": "None of these values has been checked against measurements.", "atoms_in_the_cell": {"La": 1, "N": 14, "O": 37, "Si": 26, "Y": 3}, "shows_crystalline_order": false, "formation_energy_ev_per_atom": -2.419, "r2scan_gap_ev": 3.519, "hse06_gap_ev": 4.875, "relaxation": {"converged": true, "steps": 8, "energy_change_ev": -0.127, "largest_force_left_ev_per_angstrom": 0.045}, "structure_from_the_learned_potential": {"cubic_cell_side_angstrom": 10.264, "positions_angstrom": {"La": [[3.839, 3.917, 0.177]], "N": [[1.817, 5.192, 5.496], [9.756, 4.789, 6.146], [3.575, 9.223, 2.778], [7.138, 3.784, 6.452], [0.874, 1.366, 3.502], [4.58, 4.124, 5.293], [9.909, 7.393, 5.372], [8.939, 4.823, 8.826], [2.047, 8.697, 5.987], [6.28, 5.406, 9.921], [6.229, 8.063, 8.755], [2.299, 7.507, 0.787], [10.106, 0.008, 5.752], [1.277, 3.938, 8.298]], "O": [[7.459, 6.334, 4.503], [6.245, 9.67, 3.38], [1.989, 2.716, 1.136], [3.361, 1.83, 9.476], [8.958, 2.274, 4.97], [5.385, 5.63, 7.399], [9.482, 1.485, 7.951], [8.485, 7.112, 9.769], [0.774, 8.961, 3.544], [7.964, 6.657, 7.082], [1.136, 2.523, 5.954], [7.633, 10.006, 10.193], [9.627, 1.57, 0.4], [5.063, 9.089, 5.613], [7.27, 1.793, 1.51], [0.555, 5.129, 0.546], [0.066, 5.848, 3.307], [5.567, 0.504, 8.752], [3.835, 5.965, 3.715], [10.197, 3.527, 2.527], [3.053, 8.491, 8.516], [8.84, 9.013, 7.884], [1.378, 10.053, 1.322], [1.173, 6.559, 8.766], [1.041, 10.025, 8.181], [4.891, 1.336, 2.433], [3.848, 6.248, 9.324], [8.416, 5.237, 1.4], [7.644, 8.831, 5.452], [4.855, 2.917, 7.774], [3.391, 0.547, 7.224], [5.448, 3.795, 1.899], [6.676, 1.02, 5.577], [5.306, 9.46, 0.818], [6.744, 2.931, 3.849], [9.068, 10.156, 2.215], [2.538, 3.614, 3.449]], "Si": [[6.382, 9.756, 5.03], [0.144, 1.561, 5.073], [0.371, 0.0, 2.617], [7.921, 7.807, 8.42], [8.404, 4.83, 7.169], [1.389, 2.781, 2.627], [9.95, 5.003, 1.941], [9.788, 0.021, 7.457], [1.012, 4.027, 6.612], [8.4, 0.752, 0.963], [7.413, 2.451, 5.312], [3.166, 4.661, 4.552], [0.41, 5.135, 9.154], [2.511, 7.258, 9.443], [6.107, 2.404, 2.404], [2.449, 8.847, 1.629], [5.398, 4.113, 6.746], [5.009, 9.964, 2.344], [5.459, 6.407, 8.868], [4.318, 1.416, 8.25], [0.574, 8.826, 5.192], [7.926, 5.561, 10.103], [0.264, 5.835, 4.959], [8.207, 7.342, 5.475], [6.139, 9.563, 9.688], [2.425, 9.49, 7.406]], "Y": [[0.993, 1.836, 9.411], [3.605, 7.985, 4.636], [5.95, 5.112, 3.673]]}}, "structure_relaxed_by_dft": {"cubic_cell_side_angstrom": 10.264, "positions_angstrom": {"La": [[3.781, 3.928, 0.259]], "N": [[1.808, 5.198, 5.455], [9.745, 4.788, 6.115], [3.602, 9.154, 2.84], [7.123, 3.816, 6.438], [0.851, 1.365, 3.492], [4.557, 4.096, 5.292], [9.909, 7.393, 5.344], [8.952, 4.839, 8.809], [2.059, 8.702, 5.981], [6.295, 5.412, 9.892], [6.226, 8.062, 8.774], [2.372, 7.491, 0.805], [10.103, 0.008, 5.742], [1.276, 3.955, 8.271]], "O": [[7.397, 6.384, 4.525], [6.236, 9.68, 3.423], [1.95, 2.669, 1.123], [3.358, 1.884, 9.491], [8.967, 2.297, 4.986], [5.356, 5.634, 7.381], [9.43, 1.495, 7.929], [8.504, 7.126, 9.766], [0.794, 8.949, 3.536], [7.964, 6.663, 7.084], [1.134, 2.544, 5.927], [7.627, 9.981, 10.183], [9.622, 1.552, 0.404], [5.111, 9.075, 5.7], [7.272, 1.729, 1.54], [0.588, 5.099, 0.52], [0.083, 5.873, 3.261], [5.534, 0.509, 8.787], [3.861, 5.935, 3.695], [10.193, 3.538, 2.523], [3.036, 8.532, 8.544], [8.836, 9.024, 7.883], [1.415, 10.023, 1.343], [1.18, 6.585, 8.767], [1.02, 10.061, 8.15], [4.869, 1.32, 2.444], [3.847, 6.253, 9.294], [8.444, 5.237, 1.364], [7.679, 8.868, 5.455], [4.866, 2.915, 7.767], [3.377, 0.57, 7.255], [5.469, 3.758, 1.91], [6.69, 1.03, 5.614], [5.283, 9.465, 0.835], [6.747, 2.9, 3.856], [9.081, 10.104, 2.194], [2.533, 3.628, 3.4]], "Si": [[6.389, 9.768, 5.066], [0.147, 1.562, 5.065], [0.381, 10.246, 2.603], [7.92, 7.828, 8.438], [8.406, 4.843, 7.155], [1.368, 2.772, 2.615], [9.969, 5.002, 1.91], [9.765, 0.044, 7.44], [1.008, 4.046, 6.59], [8.412, 0.718, 0.959], [7.423, 2.459, 5.327], [3.161, 4.655, 4.521], [0.421, 5.159, 9.123], [2.516, 7.269, 9.449], [6.107, 2.362, 2.415], [2.472, 8.817, 1.672], [5.385, 4.11, 6.741], [5.0, 9.947, 2.376], [5.451, 6.407, 8.859], [4.308, 1.44, 8.271], [0.585, 8.831, 5.18], [7.934, 5.575, 10.079], [0.251, 5.826, 4.923], [8.21, 7.365, 5.472], [6.116, 9.565, 9.704], [2.411, 9.51, 7.408]], "Y": [[0.957, 1.852, 9.365], [3.674, 7.947, 4.718], [5.949, 5.072, 3.696]]}}, "run_times": ["a learned potential's quench at 7 K/ps in LAMMPS, 4 melts to a run, 4 runs (397 to 402 atoms): 4,838 to 4,909 s each on 4 vCPUs (AMD EPYC).", "a learned potential's quench of 6 small cells in LAMMPS (80 atoms): 292 s on 4 vCPUs (AMD EPYC).", "r²SCAN relaxation, 6 runs (78 to 81 atoms): 20 to 56 s each on 16 vCPUs (AMD EPYC, Intel Xeon).", "r²SCAN single point, 6 runs (78 to 81 atoms): 5 to 23 s each on 16 vCPUs (AMD EPYC, Intel Xeon).", "HSE06 single point, 6 runs (78 to 81 atoms): 11 to 23 s each on 16 vCPUs (AMD EPYC, Intel Xeon)."]}